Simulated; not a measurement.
{"formula": "Y2Pd5Sn2", "space_group": "P4/mmm", "property": "plasma frequency and Fermi velocity", "method": {"name": "r²SCAN", "program": "The DFT code and BoltzTraP2 26.3.1", "known_error": "In our tests on 28 metals, its plasma frequencies missed the measured ones by 13% in the median and were mostly too high, most of all in the magnets Fe and FeSn, at 1.7 and 2.6 times the measured."}, "notes": ["BoltzTraP2 interpolated the bands from 726 irreducible k-points. The sums over the Fermi surface are at 300 K, without spin–orbit coupling. The plasma frequency is Drude's, unscreened. All electrons are taken to have one mean free path λ, which isn't calculated. Correlations that make electrons heavier are left out."], "structure": {"cell": {"a": 4.315, "c": 9.526}, "sites": [["Y", "1a", 0, 0, 0], ["Y", "1b", 0, 0, 0.5], ["Pd", "1c", 0.5, 0.5, 0], ["Pd", "4i", 0, 0.5, 0.2024], ["Sn", "2h", 0.5, 0.5, 0.3556]], "relaxed_in": "r²SCAN", "starting_structure": "a guess, made by putting other elements into a known structure and scaling its cell"}, "values": {"plasma_frequency_eV": 3.57, "rms_fermi_velocity_1e5_m_per_s": 5.06, "resistivity_times_mean_free_path_1e-16_ohm_m2": 21.2, "lowest_plasma_frequency_eV": 2.71, "highest_plasma_frequency_eV": 3.93, "resistivity_times_mean_free_path_along_best_axis_1e-16_ohm_m2": 17.5, "resistivity_times_mean_free_path_along_worst_axis_1e-16_ohm_m2": 36.3}, "ground_state": {"method": "r²SCAN", "program": "dft", "energy_above_hull_meV_per_atom": 113, "magnetic_order": "none"}, "notes_on_the_results": {"notes": ["The plasma frequency is 3.93 eV in the ab plane and 2.71 along c, with a root mean square of 3.57. On their own k-mesh, these sums have 0.38 states per eV and atom at the Fermi level.", "The resistivity times λ is 17.5 × 10⁻¹⁶ Ω m² in the ab plane and 36.3 along c, with a harmonic mean of 21.2."]}, "run_times": {"this_property": ["r²SCAN single point with band energies (9 atoms, 256 k-points, bands at 56 k-points): 16 s on 4 vCPUs (AMD EPYC).", "r²SCAN single point with band energies, 6 runs (9 atoms, 256 k-points): from 10 s (bands at 288 k-points) to 20 s (bands at 320 k-points) on 16 vCPUs, summing to 89 s.", "BoltzTraP2, band interpolation and Boltzmann transport, 4 runs (9 atoms, 5 bands): from 5 s (56 irreducible k-points) to 9 s (726 irreducible k-points) on 4 vCPUs (AMD EPYC), summing to 25 s.", "Together these used 26 vCPU-minutes."]}}